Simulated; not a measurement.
{"formula": "BaMo3As3", "space_group": "P6_3/m", "property": "Bader charges", "method": {"name": "r²SCAN, with Bader's analysis of the density", "program": "our DFT code", "known_error": "In our tests on over 100 crystals, our DFT code's and VASP's mean charges of an element differed by 0.01 e in the median, and by about 0.3 e at most, in perchlorates, where our DFT code's match a calculation with all the electrons."}, "notes": ["A Bader charge is not an oxidation state: in a salt it's usually smaller, and in an alloy it also counts how the atoms share the space.", "Our own script averages the atoms' charges, and gives any maximum of the density on a bond between two like atoms of a non-metal or metalloid to those atoms.", "Electrons between the atoms, as in an electride, count as an atom's unless the density has a maximum there."], "structure": {"cell": {"a": 9.146, "c": 4.445}, "sites": [["Ba", "2c", "1/3", "2/3", 0.25], ["Mo", "6h", 0.0409, 0.1908, 0.25], ["As", "6h", 0.3639, 0.2877, 0.25]], "relaxed_in": "r²SCAN", "starting_structure": "a guess, made by putting other elements into another crystal's structure, and relaxing or resizing it with learned potentials"}, "values": {"mean_charges_e": {"Ba": 1.38, "Mo": 0.52, "As": -0.98}, "mean_basin_volumes_Å3": {"Ba": 27.4, "Mo": 15.2, "As": 29.3}}, "ground_state": {"method": "r²SCAN", "program": "our DFT code", "energy_above_hull_meV_per_atom": 31, "magnetic_order": "none"}, "run_times": {"this_property": ["Our DFT code, r²SCAN single point with Bader charges (14 atoms, 396 k-points): 8 s on 16 vCPUs (AMD EPYC)."]}}